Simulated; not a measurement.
{"formula": "Bi2Mo2O7(TeO3)2", "space_group": "P-1", "property": "effective masses", "method": {"name": "r²SCAN without spin–orbit coupling or phonons, as the bare bands' conductivity masses, averaged over each edge's carriers at 300 K", "program": "The DFT code and BoltzTraP2 26.3.1"}, "notes": ["A carrier's mass is the harmonic mean over directions.", "The distance to the next band is the least at one k-point, among the states within 0.1 eV of the edge.", "Spin–orbit coupling on its heavy atoms can change the masses markedly.", "Coordinates of k are in the reciprocal axes of the conventional cell.", "The remaining notes are on the crystal's structure and ground state.", "With spin–orbit coupling a gap in r²SCAN is usually too narrow, so it needn't be nearer the real one than the gap without."], "caution": "Some of these results are doubtful; see the notes after them.", "structure": {"cell": {"a": 6.634, "b": 6.998, "c": 11.781, "alpha": 89.86, "beta": 97.8, "gamma": 94.67}, "sites": [["Bi", "2i", 0.1196, 0.4084, 0.3555], ["Bi", "2i", 0.2754, 0.865, 0.8815], ["Mo", "2i", 0.245, 0.887, 0.1836], ["Mo", "2i", 0.3883, 0.3594, 0.7057], ["Te", "2i", 0.2482, 0.3941, 0.0485], ["Te", "2i", 0.3481, 0.8076, 0.5651], ["O", "2i", 0.0167, 0.0946, 0.8492], ["O", "2i", 0.0736, 0.3248, 0.1587], ["O", "2i", 0.1284, 0.6529, 0.4884], ["O", "2i", 0.1497, 0.4416, 0.7222], ["O", "2i", 0.1981, 0.8382, 0.6865], ["O", "2i", 0.2163, 0.6653, 0.0471], ["O", "2i", 0.293, 0.6564, 0.2744], ["O", "2i", 0.3168, 0.0415, 0.3003], ["O", "2i", 0.3332, 0.2305, 0.5789], ["O", "2i", 0.3373, 0.04, 0.0675], ["O", "2i", 0.4215, 0.1741, 0.8123], ["O", "2i", 0.4922, 0.5845, 0.8607], ["O", "2i", 0.5055, 0.4029, 0.3752]], "relaxed_in": "r²SCAN", "starting_structure": "a guess, made by putting other elements into another crystal's structure, and relaxing or resizing it with learned potentials"}, "values": {"electron_mass_mₑ": 6.5, "electron_masses_by_direction_mₑ": {"at 4° from [1−11]": 4.3, "at 11° from [1−1−1]": 7.3, "at 13° from [110]": 11}, "electron_density_of_states_mass_mₑ": 8.2, "effective_density_of_conduction_states_at_300_K_per_cm3": 5.9e+20, "conduction_bottom_at": "near k = (0.23, 0.26, −0.52)", "distance_to_the_next_conduction_band_eV": 0.0, "hole_mass_mₑ": 5.3, "hole_masses_by_direction_mₑ": {"at 20° from [11−1]": 4.0, "at 11° from [111]": 4.8, "at 21° from a": 9.4}, "hole_density_of_states_mass_mₑ": 6.4, "effective_density_of_valence_states_at_300_K_per_cm3": 4.1e+20, "valence_top_at": "zone-boundary point k = (0, 0.5, 0)", "distance_to_the_next_valence_band_eV": 0.0}, "ground_state": {"method": "r²SCAN", "program": "dft", "energy_above_hull_meV_per_atom": 1, "magnetic_order": "none"}, "notes_on_the_results": {"notes": ["A check of the slopes at some points suggests that the interpolation makes the holes about 8% too heavy.", "The remaining notes are on the crystal's structure and ground state.", "The ground state's band edges weren't searched for again with spin–orbit coupling, so its gap with that may be too wide.", "Without spin–orbit coupling, a wide gap in r²SCAN of an oxide of Bi is typically within about 10% of the measured edge of absorption."], "on_the_method": {"known_error": "We have no test on bands as narrow as its electrons' and holes', whose masses depend strongly on the functional, and whose real carriers often hop as small polarons."}}, "run_times": {"this_property": ["r²SCAN single point with band energies, 6 runs (38 atoms, 24 k-points): from 14 s (bands at 1 k-point) to 2.2 min (bands at 320 k-points) on 16 vCPUs (AMD EPYC), summing to 5.8 min.", "BoltzTraP2, band interpolation and Boltzmann transport (38 atoms, 13 bands, 382 irreducible k-points): 8 s on 4 vCPUs (AMD EPYC).", "Together these used 93 vCPU-minutes."]}}